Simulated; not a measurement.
{"material": "P4/nmm CaHBr(001) on Fm-3m ScN(100)", "family": "junctions of semiconductors and insulators", "design": {"substrate": "ScN", "film": "CaHBr", "fit": 1}, "method": "One abrupt interface between two stoichiometric slabs in vacuum, at 0 K, with the film strained to the substrate. Indices are on the axes of each space group's standard setting. Each crystal was relaxed beforehand in r²SCAN+rVV10 in VASP. The learned potential PET-MAD ranked its faces and endings, and with D3 chose the arrangement, and but for magnetic metals and some other magnets set the film's thinning and inner displacements and each slab's far face, which DFT holds as they are. r²SCAN+rVV10 in our DFT code (PAW, 480 eV, dipole correction) relaxed up to 6 Å on each side of the interface, and the same atoms of each slab alone, for up to three pairs of endings. The values are those of the pair with the highest work of separation less the cost of its two cuts, which is the potential's less what the bare slabs gain in DFT. Band edges are those of the unstrained bulk crystals in HSE06, plus any spin–orbit shift from r²SCAN in VASP, lined up by the atoms' potentials in each slab's middle, and followed to the interface along any field there.", "check_against_measurements": {"summary": "The valence offsets were compared with published measurements on 103 pairs, whatever face was measured, and the conduction offsets on 40, many of them derived from measured gaps. They were 0.91 and 0.93 eV off (root mean square). Half of the valence offsets were within 0.38 eV, but 19 missed by over 1 eV, and the worst by 3.9 eV. Sorted afterwards, those with a face that is said to be made neutral by a partly filled plane, or with a warning of a field, did no better than predicting no change, and those with a gap of over 6 eV were about 1.2 eV off. The work and the dipole are unchecked. About a fifth of the library was added after this comparison: most of its magnets, ordered alloys and semimetals, every crystal of over 24 atoms, and those with Pr, Nd or a noble gas.", "properties": {"valence offset": {"bar": "missed, with a mean error in a change of 0.92 eV, against a bar of 0.35 and 1.76 for predicting no change", "least_change_taken_as_resolved": "0.95 eV"}, "conduction offset": {"bar": "missed, with a mean error in a change of 0.70 eV, against a bar of 0.35 and 1.42 for predicting no change", "least_change_taken_as_resolved": "0.95 eV"}}}, "known_limit": "Our DFT code often warns that a k-mesh, which is shifted off Γ, lacks the crystal's symmetry. For 107 bulk crystals with that warning, the HSE06 gaps were within 0.1 eV of VASP's. Its effect on the slabs is untested.", "warnings": ["Nothing tests how far the two crystals would react in time, or whether this interface could be grown. Other faces, endings or oxygen contents can give very different values."], "substrate": {"formula": "ScN", "space_group": "Fm-3m", "lattice_lengths_A": [4.503, 4.503, 4.503], "face": "(100)", "cells_in_the_ending": 1, "outer_planes_before_relaxing": "ScN, ScN at 2.3 Å", "on_the_relaxed_bare_face": "each element's outermost atom lies at a depth of 0.0 Å for N and 0.0 Å for Sc", "hse06_gap_eV": 0.92, "r2scan_rvv10_gap_without_spin_orbit_coupling_eV": 0.32, "spin_orbit_coupling_included": false, "bare_ionisation_energy_eV": 4.22, "bare_electron_affinity_eV": 3.3}, "film": {"formula": "CaHBr", "space_group": "P4/nmm", "lattice_lengths_A": [3.84, 3.84, 7.88], "face": "(001)", "cells_in_the_ending": 1, "outer_planes_before_relaxing": "Br, Ca at 1.3 Å, H₂ at 2.6 Å", "on_the_relaxed_bare_face": "each element's outermost atom lies at a depth of 0.0 Å for Br, 1.3 Å for Ca and 2.5 Å for H", "note": "The lattice lengths are the unstrained crystal's, and the bare levels the strained film's.", "hse06_gap_eV": 5.15, "r2scan_rvv10_gap_without_spin_orbit_coupling_eV": 4.43, "spin_orbit_coupling_included": true, "bare_ionisation_energy_eV": 7.47, "bare_electron_affinity_eV": 2.31}, "fit": "5 cells of CaHBr(001) on 8 of ScN(100), with [2-10] along [001], in 81.1 Å² and 250 atoms; the film is strained by +4.9% and +4.9% in the plane and −10.2% along its normal", "values": {"valence_offset_eV": -3.21, "conduction_offset_eV": 1.02, "work_of_separation_J_per_m2": 0.29, "shortest_distance_across_A": 3.15, "interface_dipole_eV": 0.03, "alignment": "straddling (type I), with the lower conduction edge in ScN and the higher valence edge in ScN"}, "standard_errors": {}, "definitions": {"valence_offset_eV": "The film's valence edge less the substrate's.", "conduction_offset_eV": "The film's conduction edge less the substrate's.", "work_of_separation_J_per_m2": "The energy to part the interface into two relaxed slabs, with the film still strained.", "shortest_distance_across_A": "The shortest distance between an atom of the substrate and one of the film.", "interface_dipole_eV": "How far joining raises the film's levels against the substrate's, from where a common vacuum level puts them."}, "search": ["the learned potential PET-MAD, with D3's dispersion, relaxed 32 placings, and has a work of separation of 0.47 J/m² for this one", "ScN ends, before relaxing and in one cell of its face, in ScN, ScN at 2.3 Å", "CaHBr ends, before relaxing and in one cell of its face, in Br, Ca at 1.3 Å, H₂ at 2.6 Å"], "other_endings": [], "bonding": "shortest distance across 3.15 Å (Br–Sc, the film's atom first); contacts within 1.17 times their covalent radii and 0.7 Å of both atoms' shortest: Br–Sc 1.2 per nm² at 3.15 Å", "structure": {"cell_A": [[6.369, 6.369, 0.0], [-6.369, 6.369, 0.0], [0.0, 0.0, 56.0]], "symbols": "Sc N Sc N Sc N Sc N Sc N Sc N Sc N Sc N Sc N Sc N Sc N Sc N Sc N Sc N Sc N Sc N Sc N Sc N Sc N Sc N Sc N Sc N Sc N Sc N Sc N Sc N Sc N Sc N Sc N Sc N Sc N Sc N Sc N Sc N Sc N Sc N Sc N Sc N Sc N Sc N Sc N Sc N Sc N Sc N Sc N Sc N Sc N Sc N Sc N Sc N Sc N Sc N Sc N Sc N Sc N Sc N Sc N Sc N Sc N Sc N Sc N Sc N Sc N Sc N Sc N Sc N Sc N Sc N Sc N Sc N Sc N Sc N Sc N Sc N Sc N Sc N Sc N Sc N Sc N Sc N Br Ca H H Ca Br Br Ca H H Ca Br Br Ca H H Ca Br Br Ca H H Ca Br Br Ca H H Ca Br Br Ca H H Ca Br Br Ca H H Ca Br Br Ca H H Ca Br Br Ca H H Ca Br Br Ca H H Ca Br Br Ca H H Ca Br Br Ca H H Ca Br Br Ca H H Ca Br Br Ca H H Ca Br Br Ca H H Ca Br", "substrate_atoms": 160, "positions_from_the_learned_potential_A": [[-1.59, 4.78, 6.84], [3.18, 9.55, 6.81], [-3.18, 3.18, 9.01], [-1.59, 4.78, 9.0], [-1.59, 4.78, 11.23], [3.18, 9.55, 11.23], [-3.18, 3.18, 13.48], [-1.59, 4.78, 13.48], [-1.59, 4.78, 15.73], [-3.18, 3.18, 15.73], [3.18, 9.55, 17.99], [-1.59, 4.78, 17.99], [-1.59, 4.78, 20.24], [3.18, 9.55, 20.24], [3.18, 9.55, 22.45], [-1.59, 4.78, 22.44], [-1.59, 4.78, 24.68], [3.18, 9.55, 24.67], [3.18, 9.55, 26.81], [-1.62, 4.79, 26.83], [-1.59, 7.96, 6.84], [-3.18, 6.37, 6.81], [-3.18, 6.37, 9.01], [-1.59, 7.96, 9.0], [-1.59, 7.96, 11.23], [-3.18, 6.37, 11.23], [-3.18, 6.37, 13.48], [-1.59, 7.96, 13.48], [-1.59, 7.96, 15.73], [-3.18, 6.37, 15.73], [-3.18, 6.37, 17.99], [-1.59, 7.96, 17.99], [-1.59, 7.96, 20.24], [-3.18, 6.37, 20.24], [-3.19, 6.37, 22.46], [-1.59, 7.96, 22.45], [-1.6, 7.97, 24.69], [-3.19, 6.38, 24.69], [-3.19, 6.36, 26.86], [-1.6, 7.95, 26.88], [-4.78, 7.96, 6.84], [0.0, 12.74, 6.81], [-6.37, 6.37, 9.01], [1.59, 1.59, 9.0], [1.59, 1.59, 11.23], [0.0, 0.0, 11.23], [0.0, 0.0, 13.48], [1.59, 1.59, 13.48], [1.59, 1.59, 15.73], [0.0, 0.0, 15.73], [-0.0, 12.74, 17.99], [-4.78, 7.96, 17.99], [1.59, 1.59, 20.24], [0.0, 12.74, 20.24], [-0.0, 12.74, 22.45], [1.59, 1.59, 22.45], [1.6, 1.6, 24.69], [6.37, 6.37, 24.69], [0.0, 12.74, 26.85], [1.58, 1.59, 26.87], [1.59, 4.78, 6.84], [0.0, 3.18, 6.81], [0.0, 3.18, 9.01], [1.59, 4.78, 9.0], [1.59, 4.78, 11.23], [-0.0, 3.18, 11.23], [0.0, 3.18, 13.48], [1.59, 4.78, 13.48], [1.59, 4.78, 15.73], [0.0, 3.18, 15.73], [0.0, 3.18, 17.99], [1.59, 4.78, 17.99], [1.59, 4.78, 20.24], [0.0, 3.18, 20.24], [0.0, 3.19, 22.46], [1.59, 4.78, 22.45], [1.6, 4.77, 24.7], [0.01, 3.19, 24.7], [-0.01, 3.19, 26.86], [1.59, 4.8, 26.88], [1.59, 7.96, 6.84], [0.0, 6.37, 6.81], [0.0, 6.37, 9.01], [1.59, 7.96, 9.0], [1.59, 7.96, 11.23], [-0.0, 6.37, 11.23], [0.0, 6.37, 13.48], [1.59, 7.96, 13.48], [1.59, 7.96, 15.73], [0.0, 6.37, 15.73], [-0.0, 6.37, 17.99], [1.59, 7.96, 17.99], [1.59, 7.96, 20.24], [0.0, 6.37, 20.24], [0.0, 6.37, 22.45], [1.59, 7.96, 22.45], [1.59, 7.95, 24.68], [0.0, 6.37, 24.69], [0.0, 6.37, 26.85], [1.61, 7.96, 26.83], [1.59, 11.14, 6.84], [0.0, 9.55, 6.81], [0.0, 9.55, 9.01], [1.59, 11.14, 9.0], [1.59, 11.15, 11.23], [-0.0, 9.55, 11.23], [-0.0, 9.55, 13.48], [1.59, 11.15, 13.48], [1.59, 11.15, 15.73], [-0.0, 9.55, 15.73], [-0.0, 9.55, 17.99], [1.59, 11.15, 17.99], [1.59, 11.15, 20.24], [-0.0, 9.55, 20.24], [-0.0, 9.55, 22.46], [1.59, 11.15, 22.44], [1.58, 11.15, 24.68], [-0.01, 9.55, 24.7], [0.01, 9.55, 26.86], [1.58, 11.13, 26.83], [-1.59, 11.14, 6.84], [-3.18, 9.55, 6.81], [-3.18, 9.55, 9.01], [4.78, 4.78, 9.0], [4.78, 4.78, 11.23], [3.18, 3.18, 11.23], [3.18, 3.18, 13.48], [4.78, 4.78, 13.48], [4.78, 4.78, 15.73], [3.18, 3.18, 15.73], [-3.18, 9.55, 17.99], [-1.59, 11.15, 17.99], [4.78, 4.78, 20.24], [-3.18, 9.55, 20.24], [3.18, 3.18, 22.46], [4.78, 4.78, 22.45], [4.77, 4.77, 24.7], [3.18, 3.19, 24.71], [-3.18, 9.55, 26.91], [-1.58, 11.14, 26.88], [4.78, 7.96, 6.84], [3.18, 6.37, 6.81], [3.19, 6.37, 9.01], [4.78, 7.96, 9.0], [-1.59, 1.59, 11.23], [3.18, 6.37, 11.23], [3.18, 6.37, 13.48], [4.78, 7.96, 13.48], [4.78, 7.96, 15.73], [3.18, 6.37, 15.73], [3.18, 6.37, 17.99], [4.78, 7.96, 17.99], [4.78, 7.96, 20.24], [3.18, 6.37, 20.24], [3.19, 6.36, 22.46], [-1.59, 1.59, 22.44], [-1.59, 1.59, 24.68], [3.19, 6.36, 24.7], [3.19, 6.38, 26.87], [-1.58, 1.62, 26.83], [-0.71, 10.8, 49.19], [-4.54, 5.7, 47.92], [6.29, 6.34, 46.7], [1.2, 10.16, 46.7], [-0.72, 10.79, 45.48], [-4.53, 5.69, 44.3], [-0.71, 10.79, 42.01], [-4.53, 5.7, 40.84], [6.3, 6.33, 39.62], [1.2, 10.15, 39.62], [-0.71, 10.79, 38.4], [-4.53, 5.69, 37.23], [-0.71, 10.79, 34.93], [-4.53, 5.71, 33.79], [6.29, 6.34, 32.52], [1.19, 10.18, 32.55], [-0.73, 10.8, 31.34], [-4.46, 5.74, 30.08], [3.11, 9.53, 49.19], [-0.71, 4.43, 47.92], [-2.63, 5.06, 46.7], [-1.35, 2.52, 46.7], [3.11, 9.52, 45.48], [-0.71, 4.42, 44.3], [3.11, 9.52, 42.01], [-0.71, 4.42, 40.84], [-2.62, 5.06, 39.62], [-1.34, 2.51, 39.62], [3.11, 9.52, 38.4], [-0.71, 4.42, 37.23], [3.11, 9.52, 34.93], [-0.7, 4.42, 33.8], [-2.6, 5.07, 32.55], [-1.34, 2.49, 32.55], [3.11, 9.52, 31.44], [-0.66, 4.35, 30.07], [-1.99, 6.98, 49.19], [0.56, 8.25, 47.92], [-1.35, 8.89, 46.7], [-0.07, 6.34, 46.7], [-1.99, 6.97, 45.48], [0.56, 8.24, 44.3], [-1.98, 6.97, 42.01], [0.56, 8.24, 40.84], [-1.35, 8.88, 39.62], [-0.07, 6.33, 39.62], [-1.98, 6.97, 38.4], [0.56, 8.24, 37.23], [-1.98, 6.97, 34.93], [0.55, 8.25, 33.8], [-1.36, 8.9, 32.54], [-0.07, 6.34, 32.52], [-1.98, 7.0, 31.35], [0.53, 8.32, 30.07], [1.83, 5.71, 49.19], [4.38, 6.98, 47.92], [2.47, 7.61, 46.7], [3.75, 5.06, 46.7], [1.83, 5.7, 45.48], [4.38, 6.97, 44.3], [1.84, 5.69, 42.01], [4.39, 6.97, 40.84], [2.47, 7.61, 39.62], [3.75, 5.06, 39.62], [1.84, 5.69, 38.4], [4.38, 6.97, 37.23], [1.84, 5.69, 34.93], [4.39, 6.96, 33.8], [2.46, 7.6, 32.55], [3.74, 5.05, 32.54], [1.84, 5.68, 31.34], [4.3, 6.93, 30.05], [0.56, 1.88, 49.19], [3.11, 3.16, 47.92], [1.2, 3.79, 46.7], [-3.9, 7.61, 46.7], [0.56, 1.88, 45.48], [3.11, 3.15, 44.3], [0.57, 1.87, 42.01], [3.11, 3.15, 40.84], [1.2, 3.79, 39.62], [-3.89, 7.61, 39.62], [0.56, 1.87, 38.4], [3.11, 3.15, 37.23], [0.57, 1.87, 34.93], [3.11, 3.15, 33.83], [1.23, 3.78, 32.54], [-3.88, 7.64, 32.54], [0.59, 1.88, 31.34], [3.13, 3.15, 29.98]], "relaxed_positions_A": [[-1.59, 4.78, 6.84], [3.18, 9.55, 6.81], [-3.18, 3.18, 9.01], [-1.59, 4.78, 9.0], [-1.59, 4.78, 11.23], [3.18, 9.55, 11.23], [-3.18, 3.18, 13.48], [-1.59, 4.78, 13.48], [-1.59, 4.78, 15.73], [-3.18, 3.18, 15.73], [3.18, 9.55, 17.99], [-1.59, 4.78, 17.99], [-1.59, 4.78, 20.24], [3.18, 9.55, 20.24], [3.18, 9.55, 22.47], [-1.59, 4.78, 22.47], [-1.59, 4.78, 24.71], [3.18, 9.55, 24.71], [3.18, 9.55, 26.85], [-1.61, 4.78, 26.88], [-1.59, 7.96, 6.84], [-3.18, 6.37, 6.81], [-3.18, 6.37, 9.01], [-1.59, 7.96, 9.0], [-1.59, 7.96, 11.23], [-3.18, 6.37, 11.23], [-3.18, 6.37, 13.48], [-1.59, 7.96, 13.48], [-1.59, 7.96, 15.73], [-3.18, 6.37, 15.73], [-3.18, 6.37, 17.99], [-1.59, 7.96, 17.99], [-1.59, 7.96, 20.24], [-3.18, 6.37, 20.24], [-3.18, 6.37, 22.47], [-1.59, 7.96, 22.48], [-1.6, 7.97, 24.73], [-3.19, 6.37, 24.73], [-3.19, 6.36, 26.9], [-1.6, 7.95, 26.93], [-4.78, 7.96, 6.84], [0.0, 12.74, 6.81], [-6.37, 6.37, 9.01], [1.59, 1.59, 9.0], [1.59, 1.59, 11.23], [0.0, 0.0, 11.23], [0.0, 0.0, 13.48], [1.59, 1.59, 13.48], [1.59, 1.59, 15.73], [0.0, 0.0, 15.73], [0.0, 12.74, 17.99], [-4.78, 7.96, 17.99], [1.59, 1.59, 20.24], [0.0, 12.74, 20.24], [-0.0, 12.74, 22.47], [1.59, 1.59, 22.48], [1.6, 1.6, 24.73], [6.37, 6.37, 24.73], [0.0, 12.74, 26.89], [1.58, 1.59, 26.93], [1.59, 4.78, 6.84], [0.0, 3.18, 6.81], [0.0, 3.18, 9.01], [1.59, 4.78, 9.0], [1.59, 4.78, 11.23], [0.0, 3.18, 11.23], [0.0, 3.18, 13.48], [1.59, 4.78, 13.48], [1.59, 4.78, 15.73], [0.0, 3.18, 15.73], [0.0, 3.18, 17.99], [1.59, 4.78, 17.99], [1.59, 4.78, 20.24], [0.0, 3.18, 20.24], [0.0, 3.18, 22.47], [1.59, 4.78, 22.48], [1.6, 4.77, 24.73], [0.01, 3.19, 24.73], [-0.01, 3.19, 26.9], [1.59, 4.79, 26.93], [1.59, 7.96, 6.84], [0.0, 6.37, 6.81], [0.0, 6.37, 9.01], [1.59, 7.96, 9.0], [1.59, 7.96, 11.23], [0.0, 6.37, 11.23], [0.0, 6.37, 13.48], [1.59, 7.96, 13.48], [1.59, 7.96, 15.73], [0.0, 6.37, 15.73], [0.0, 6.37, 17.99], [1.59, 7.96, 17.99], [1.59, 7.96, 20.24], [0.0, 6.37, 20.24], [0.0, 6.37, 22.47], [1.59, 7.96, 22.47], [1.59, 7.96, 24.71], [0.0, 6.37, 24.73], [-0.0, 6.37, 26.89], [1.61, 7.96, 26.89], [1.59, 11.14, 6.84], [0.0, 9.55, 6.81], [0.0, 9.55, 9.01], [1.59, 11.14, 9.0], [1.59, 11.15, 11.23], [0.0, 9.55, 11.23], [0.0, 9.55, 13.48], [1.59, 11.15, 13.48], [1.59, 11.15, 15.73], [0.0, 9.55, 15.73], [0.0, 9.55, 17.99], [1.59, 11.15, 17.99], [1.59, 11.15, 20.24], [0.0, 9.55, 20.24], [-0.0, 9.55, 22.47], [1.59, 11.15, 22.47], [1.59, 11.15, 24.71], [-0.01, 9.55, 24.73], [0.01, 9.55, 26.9], [1.59, 11.13, 26.88], [-1.59, 11.14, 6.84], [-3.18, 9.55, 6.81], [-3.18, 9.55, 9.01], [4.78, 4.78, 9.0], [4.78, 4.78, 11.23], [3.18, 3.18, 11.23], [3.18, 3.18, 13.48], [4.78, 4.78, 13.48], [4.78, 4.78, 15.73], [3.18, 3.18, 15.73], [-3.18, 9.55, 17.99], [-1.59, 11.15, 17.99], [4.78, 4.78, 20.24], [-3.18, 9.55, 20.24], [3.18, 3.18, 22.48], [4.78, 4.77, 22.48], [4.77, 4.77, 24.73], [3.18, 3.18, 24.74], [-3.18, 9.55, 26.95], [-1.58, 11.14, 26.93], [4.78, 7.96, 6.84], [3.18, 6.37, 6.81], [3.19, 6.37, 9.01], [4.78, 7.96, 9.0], [-1.59, 1.59, 11.23], [3.18, 6.37, 11.23], [3.18, 6.37, 13.48], [4.78, 7.96, 13.48], [4.78, 7.96, 15.73], [3.18, 6.37, 15.73], [3.18, 6.37, 17.99], [4.78, 7.96, 17.99], [4.78, 7.96, 20.24], [3.18, 6.37, 20.24], [3.18, 6.37, 22.47], [-1.59, 1.59, 22.47], [-1.59, 1.59, 24.71], [3.19, 6.36, 24.73], [3.19, 6.38, 26.91], [-1.58, 1.61, 26.89], [-0.71, 10.81, 49.27], [-4.53, 5.71, 48.0], [6.29, 6.34, 46.79], [1.2, 10.16, 46.79], [-0.71, 10.8, 45.56], [-4.53, 5.7, 44.39], [-0.71, 10.8, 42.09], [-4.53, 5.7, 40.92], [6.3, 6.34, 39.7], [1.2, 10.16, 39.7], [-0.71, 10.8, 38.48], [-4.53, 5.7, 37.31], [-0.71, 10.8, 35.02], [-4.52, 5.71, 33.81], [6.29, 6.34, 32.59], [1.2, 10.18, 32.6], [-0.73, 10.8, 31.37], [-4.47, 5.74, 30.16], [3.11, 9.53, 49.27], [-0.71, 4.44, 48.0], [-2.62, 5.07, 46.79], [-1.35, 2.52, 46.79], [3.11, 9.53, 45.56], [-0.71, 4.43, 44.39], [3.11, 9.52, 42.09], [-0.71, 4.43, 40.92], [-2.62, 5.07, 39.7], [-1.34, 2.52, 39.7], [3.11, 9.52, 38.48], [-0.71, 4.43, 37.31], [3.11, 9.52, 35.02], [-0.7, 4.42, 33.81], [-2.6, 5.07, 32.6], [-1.34, 2.5, 32.61], [3.11, 9.52, 31.42], [-0.66, 4.36, 30.16], [-1.99, 6.99, 49.27], [0.56, 8.26, 48.0], [-1.35, 8.89, 46.79], [-0.07, 6.34, 46.79], [-1.99, 6.98, 45.56], [0.56, 8.25, 44.39], [-1.98, 6.98, 42.09], [0.57, 8.25, 40.92], [-1.35, 8.89, 39.7], [-0.07, 6.34, 39.7], [-1.98, 6.98, 38.48], [0.56, 8.25, 37.31], [-1.98, 6.98, 35.02], [0.56, 8.25, 33.82], [-1.36, 8.9, 32.61], [-0.07, 6.34, 32.59], [-1.98, 7.0, 31.38], [0.53, 8.31, 30.15], [1.83, 5.71, 49.27], [4.38, 6.98, 48.0], [2.47, 7.62, 46.79], [3.75, 5.07, 46.79], [1.83, 5.7, 45.56], [4.39, 6.98, 44.39], [1.84, 5.7, 42.09], [4.39, 6.98, 40.92], [2.48, 7.61, 39.7], [3.75, 5.07, 39.7], [1.84, 5.7, 38.48], [4.39, 6.98, 37.31], [1.84, 5.7, 35.02], [4.38, 6.97, 33.82], [2.46, 7.61, 32.61], [3.74, 5.04, 32.61], [1.84, 5.68, 31.37], [4.32, 6.94, 30.15], [0.56, 1.89, 49.27], [3.11, 3.16, 48.0], [1.2, 3.8, 46.79], [-3.89, 7.62, 46.79], [0.56, 1.88, 45.56], [3.11, 3.15, 44.39], [0.57, 1.88, 42.09], [3.11, 3.15, 40.92], [1.2, 3.79, 39.7], [-3.89, 7.61, 39.7], [0.57, 1.88, 38.48], [3.11, 3.15, 37.31], [0.57, 1.88, 35.02], [3.12, 3.15, 33.86], [1.23, 3.78, 32.61], [-3.88, 7.64, 32.61], [0.59, 1.88, 31.38], [3.12, 3.15, 30.1]], "largest_force_eV_per_A": 0.056}, "notes_on_the_results": {"warnings": ["In the slab of CaHBr, the elements' potentials have shifted from the bulk's by amounts that differ by 0.38 eV, and their mean places its edges."]}, "run_times": ["structure search with the learned potential PET-MAD and D3 (250 atoms): 189 s on 16 vCPUs (AMD EPYC).", "r²SCAN+rVV10 potentials and edges of a bulk crystal in our DFT code, 2 runs (2 to 6 atoms): 3 to 5 s each on 16 vCPUs (AMD EPYC).", "HSE06 band edges of a bulk crystal in our DFT code, 2 runs (2 to 6 atoms): 4 to 5 s each on 16 vCPUs (AMD EPYC).", "r²SCAN+rVV10 relaxation of a slab in our DFT code, 3 runs (90 to 250 atoms): 39 to 2,452 s each on 16 vCPUs (Intel Xeon).", "r²SCAN+rVV10 single point of a slab in our DFT code (250 atoms): 409 s on 60 vCPUs (AMD EPYC).", "r²SCAN+rVV10 single point of a slab in our DFT code, 2 runs (90 to 160 atoms): 116 to 261 s each on 16 vCPUs (Intel Xeon)."]}